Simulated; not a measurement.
{"formula": "La6Mg4Pd13", "space_group": "Im-3m", "property": "orbital make-up of the electronic states", "method": {"name": "r²SCAN, with Löwdin's projections of the states", "program": "our DFT code", "known_error": "In our tests on 61 crystals, our DFT code and VASP agreed within 0.05 eV on a centre and 1 point on a share nine times in ten, but another choice of orbitals often changes a share by 10 to 60% of itself, and typically moves a centre by 0.1 eV, or by 0.3 for an early metal's d and 0.7 for a metal's p."}, "notes": ["Our DFT code projects the states on free atoms' orbitals, made orthogonal by Löwdin's method, and our own script averages over energy, so counts and shares are approximate.", "A shell's centre is the mean energy of the middle 80% of its filled states, over all its element's atoms, and its marks are the means around their 10% and 90% points. Its count includes its share of the bonds, so a formally empty shell has one too.", "Energies are from the Fermi level, and states are counted down to −12 eV, or −17 for La 5d. A shell may have gaps between its marks, so its centre is a mean and needn't be a level. Weight in a distant band can pull a mark far out, and the centre too.", "Densities of states are of both spins, and are converged to about 5%, except beside narrow peaks and in dips. Those at the Fermi level are averaged over about 0.1 eV, so beside a steep edge they take in its tail.", "The rest of the states lies in shells that aren't named, such as most elements' outer s, or in no orbital, as between the atoms. Most metals' empty p shells aren't projected on, so their neighbours' counts and shares take in part of that weight.", "The d shell of La is wide enough to take in part of the neighbours' states, so its weight in the filled states and at the Fermi level can be too high.", "The f shell of La is empty in the free atom, so its count is mixed in from other states, and its weight in the filled states and at the Fermi level depends much on the projection."], "structure": {"cell": {"a": 9.845}, "sites": [["La", "12e", 0.3056, 0, 0], ["Mg", "8c", 0.25, 0.25, 0.25], ["Pd", "2a", 0, 0, 0], ["Pd", "24h", 0, 0.3345, 0.3345]], "relaxed_in": "r²SCAN", "starting_structure": "a guess, made by putting other elements into another crystal's structure, and relaxing or resizing it with learned potentials"}, "values": {"filled_shells": {"La 5d": {"electrons_per_atom": 2.2, "centre_eV": -2.55, "lower_mark_eV": -4.5, "upper_mark_eV": -0.4}, "La 4f": {"electrons_per_atom": 0.2, "centre_eV": -2.62, "lower_mark_eV": -4.1, "upper_mark_eV": -0.4}, "Pd 4d": {"electrons_per_atom": 9.3, "centre_eV": -3.2, "lower_mark_eV": -4.4, "upper_mark_eV": -1.9}}, "states_at_the_fermi_level_per_eV_per_atom": 0.32, "mean_states_per_eV_per_atom_in_ranges_from_the_fermi_level": {"−1.5 to 0 eV": 0.38, "−0.3 to 0 eV": 0.37, "0 to 0.3 eV": 0.34, "0 to 1.5 eV": 0.66}, "shares_at_the_fermi_level_percent": {"La 5d": 46, "Pd 4d": 15, "La 4f": 4, "the rest": 35}, "states_at_the_fermi_level_per_eV_per_atom_of_its_element": {"La 5d": 0.56, "La 4f": 0.047, "Pd 4d": 0.086}}, "ground_state": {"method": "r²SCAN", "program": "our DFT code", "energy_above_hull_meV_per_atom": 3, "magnetic_order": "none"}, "notes_on_the_results": {"notes": ["Within 1.5 eV of the Fermi level the density of states, per eV and atom and averaged over about 0.1 eV, is highest (1.48) at +1.00 eV. It stays above half of that from +0.63 to +1.18 eV. Within 1.5 eV of the Fermi level it is lowest (0.17) at −0.75 eV."]}, "run_times": {"this_property": ["Our DFT code, r²SCAN single point with density of states (23 atoms, 5×5×5 k-mesh, 10×10×10 k-mesh for the density of states): 49 s on 16 vCPUs (Intel Xeon)."]}}